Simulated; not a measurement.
{"formula": "Y2AuGa7", "space_group": "P4mm", "property": "plasma frequency and Fermi velocity", "method": {"name": "r²SCAN", "program": "The DFT code and BoltzTraP2 26.3.1", "known_error": "In our tests on 28 metals, its plasma frequencies missed the measured ones by 13% in the median and were mostly too high, most of all in the magnets Fe and FeSn, at 1.7 and 2.6 times the measured."}, "notes": ["BoltzTraP2 interpolated the bands from 4761 irreducible k-points. The sums over the Fermi surface are at 300 K, without spin–orbit coupling. The plasma frequency is Drude's, unscreened. All electrons are taken to have one mean free path λ, which isn't calculated. Correlations that make electrons heavier are left out."], "values": {"plasma_frequency_eV": 3.12, "rms_fermi_velocity_1e5_m_per_s": 6.01, "resistivity_times_mean_free_path_1e-16_ohm_m2": 33.5, "lowest_plasma_frequency_eV": 1.7, "highest_plasma_frequency_eV": 3.63, "resistivity_times_mean_free_path_along_best_axis_1e-16_ohm_m2": 25.7, "resistivity_times_mean_free_path_along_worst_axis_1e-16_ohm_m2": 84.3}, "structure": {"cell": {"a": 4.234, "c": 10.689}, "sites": [["Y", "1a", 0, 0, 0], ["Y", "1b", 0.5, 0.5, 0.5058], ["Au", "1a", 0, 0, 0.3856], ["Ga", "1a", 0, 0, 0.6147], ["Ga", "1b", 0.5, 0.5, 0.109], ["Ga", "1b", 0.5, 0.5, 0.8852], ["Ga", "2c", 0.5, 0, 0.2481], ["Ga", "2c", 0.5, 0, 0.7512]], "relaxed_in": "r²SCAN", "starting_structure": "a guess, made by putting other elements into another crystal's structure, and relaxing or resizing it with learned potentials"}, "ground_state": {"method": "r²SCAN", "program": "dft", "energy_above_hull_meV_per_atom": 42, "magnetic_order": "none"}, "notes_on_the_results": {"notes": ["The plasma frequency is 3.63 eV in the ab plane and 1.70 along c, with a root mean square of 3.12. On their own k-mesh, these sums have 0.20 states per eV and atom at the Fermi level.", "The resistivity times λ is 25.7 × 10⁻¹⁶ Ω m² in the ab plane and 84.3 along c, with a harmonic mean of 33.5."]}, "run_times": {"this_property": ["r²SCAN single point with band energies (10 atoms, 256 k-points, bands at 50 k-points): 27 s on 4 vCPUs (AMD EPYC).", "r²SCAN single point with band energies, 12 runs (10 atoms, 256 k-points): from 11 s (bands at 115 k-points) to 55 s (bands at 1,587 k-points) on 16 vCPUs (AMD EPYC), summing to 6.3 min.", "BoltzTraP2, band interpolation and Boltzmann transport, 5 runs (10 atoms): from 5 s (5 bands, 50 irreducible k-points) to 32 s (6 bands, 1,768 irreducible k-points) on 4 vCPUs (AMD EPYC), summing to 62 s.", "BoltzTraP2, band interpolation and Boltzmann transport (10 atoms, 5 bands, 4,761 irreducible k-points): 2.2 min on 32 vCPUs (AMD EPYC).", "Together these used 3.0 vCPU-hours."]}}